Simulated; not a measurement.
{"formula": "Ni12As5", "space_group": "I4/m", "property": "orbital make-up of the electronic states", "method": {"name": "r²SCAN, with Löwdin's projections of the states", "program": "our DFT code", "known_error": "In our tests on 61 crystals, our DFT code and VASP agreed within 0.05 eV on a centre and 1 point on a share nine times in ten, but another choice of orbitals often changes a share by 10 to 60% of itself, and typically moves a centre by 0.1 eV, or by 0.3 for an early metal's d and 0.7 for a metal's p."}, "notes": ["Our DFT code projects the states on free atoms' orbitals, made orthogonal by Löwdin's method, and our own script averages over energy, so counts and shares are approximate.", "A shell's centre is the mean energy of the middle 80% of its filled states, over all its element's atoms, and its marks are the means around their 10% and 90% points. Its count includes its share of the bonds, so a formally empty shell has one too.", "Energies are from the Fermi level, and states are counted down to −12 eV, or −17 for As 4s and As 4p. A shell may have gaps between its marks, so its centre is a mean and needn't be a level. Weight in a distant band can pull a mark far out, and the centre too.", "Densities of states are of both spins, and are converged to about 5%, except beside narrow peaks and in dips. Those at the Fermi level are averaged over about 0.1 eV, so beside a steep edge they take in its tail.", "The rest of the states lies in shells that aren't named, such as most elements' outer s, or in no orbital, as between the atoms. Most metals' empty p shells aren't projected on, so their neighbours' counts and shares take in part of that weight."], "caution": "The crystal's structure or ground state is in some doubt; see the notes after the results.", "values": {"filled_shells": {"Ni 3d": {"electrons_per_atom": 8.9, "centre_eV": -2.17, "lower_mark_eV": -4.2, "upper_mark_eV": -0.9}, "As 4s": {"electrons_per_atom": 1.6, "centre_eV": -13.0, "lower_mark_eV": -14.0, "upper_mark_eV": -8.3}, "As 4p": {"electrons_per_atom": 3.8, "centre_eV": -5.62, "lower_mark_eV": -7.6, "upper_mark_eV": -2.6}}, "states_at_the_fermi_level_per_eV_per_atom": 0.59, "mean_states_per_eV_per_atom_in_ranges_from_the_fermi_level": {"−1.5 to 0 eV": 1.33, "−0.3 to 0 eV": 0.5, "0 to 0.3 eV": 0.68, "0 to 1.5 eV": 0.46}, "shares_at_the_fermi_level_percent": {"Ni 3d": 74, "As 4p": 18, "As 4s": 2, "the rest": 6}, "states_at_the_fermi_level_per_eV_per_atom_of_its_element": {"Ni 3d": 0.62, "As 4s": 0.049, "As 4p": 0.35}}, "structure": {"cell": {"a": 8.823, "c": 5.214}, "sites": [["Ni", "8h", 0.0653, 0.354, 0], ["Ni", "16i", 0.1177, 0.8147, 0.2468], ["As", "2a", 0, 0, 0], ["As", "8h", 0.1928, 0.5841, 0]], "relaxed_in": "r²SCAN", "starting_structure": "a guess, made by putting other elements into another crystal's structure, and relaxing or resizing it with learned potentials"}, "ground_state": {"method": "r²SCAN", "program": "our DFT code", "energy_above_hull_meV_per_atom": 0, "magnetic_order": "none"}, "notes_on_the_results": {"notes": ["Within 1.5 eV of the Fermi level the density of states, per eV and atom and averaged over about 0.1 eV, is highest (2.66) at −1.45 eV. It stays above half of that from −2.53 to −0.83 eV, which reaches beyond those 1.5 eV. Within 1.5 eV of the Fermi level it is lowest (0.31) at +1.35 eV.", "The remaining notes are on the crystal's structure and ground state.", "Learned potentials relaxed some other structures of this formula and put them higher, and DFT didn't calculate them, so one may still be lower."]}, "run_times": {"this_property": ["Our DFT code, r²SCAN single point with density of states (17 atoms, 8×8×8 k-mesh, 15×15×15 k-mesh for the density of states): 85 s on 16 vCPUs (AMD EPYC)."]}}